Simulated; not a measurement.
{"material": "P4₂/mnm MoO₂(100) on C2/m Y₂Si₂O₇(110)", "family": "metals on semiconductors and insulators", "design": {"substrate": "Y2Si2O7", "film": "MoO2 P4_2/mnm", "fit": 1}, "method": "One abrupt interface between two stoichiometric slabs in vacuum, at 0 K, with the film strained to the substrate. Indices are on the axes of each space group's standard setting. Each crystal was relaxed beforehand in r²SCAN+rVV10 in VASP. The learned potential PET-MAD ranked its faces and endings, and with D3 chose the arrangement, and but for magnetic metals and some other magnets set the film's thinning and inner displacements and each slab's far face, which DFT holds as they are. r²SCAN+rVV10 in our DFT code (PAW, 480 eV, dipole correction) relaxed up to 6 Å on each side of the interface, and the same atoms of each slab alone, for up to three pairs of endings. The values are those of the pair with the highest work of separation less the cost of its two cuts, which is the potential's less what the bare slabs gain in DFT. Band edges are those of the unstrained bulk crystals in HSE06, plus any spin–orbit shift from r²SCAN in VASP, lined up by the atoms' potentials in each slab's middle, and followed to the interface along any field there.", "check_against_measurements": {"summary": "The barriers were compared with published measurements on 249 pairs, whatever face was measured and with a pair's two barriers related by its measured gap, and were 0.45 eV off for electrons and 0.53 for holes (root mean square), with the largest misses on wide gaps. Their differences between two substrates under one metal beat predicting none, though for electrons only narrowly without the gaps of over 5 eV, but those between two metals on one substrate didn't: they were 0.44 eV off against 0.38, though 70% of those measured at 0.2 eV or more had the right sign. The works were compared with those of 62 pairs, mostly from liquid drops on ceramics or glass and then raised by 28% (the median by which the solid metals' calculated surface energies exceed their liquids' measured surface tensions), and were 0.76 J/m² too high on average, most of all on nitrides, SiC and diamond, and their differences were worse than predicting none (1.04 against 0.54 J/m²). The dipole is unchecked. Where two metals' barriers were calculated to differ by 0.65 eV or more, the measured difference was typically a third of that, so a ranking of metals is the calculation's, and may not hold in real contacts. The 25 electron barriers that were calculated at 0.6 eV or less, with 1.5 eV or more for holes, were 0.5 eV too low on average. About a fifth of the library was added after this comparison: most of its magnets, ordered alloys and semimetals, every crystal of over 24 atoms, and those with Pr, Nd or a noble gas. Eleven electron barriers with those metals, seven of them Cr's, were then 0.77 eV off, or 0.43 without Cr on BN, which was 2.2 eV too low. Three more were stopped unfinished.", "properties": {"electron barrier": {"bar": "missed, with an error in a change of substrate of 0.63 eV, against a bar of 0.40 and 1.31 for predicting no change", "least_change_taken_as_resolved": "0.65 eV"}, "hole barrier": {"bar": "missed, with an error in a change of substrate of 0.80 eV, against a bar of 0.40 and 1.71 for predicting no change", "least_change_taken_as_resolved": "0.8 eV"}}, "failed": {"a barrier's change between two metals on one substrate": "an error of 0.44 eV, against a bar of 0.40 and 0.38 for predicting no change", "work of separation": "an error in a change of 1.04 J/m², against a bar of 0.45 and 0.54 for predicting no change"}}, "known_limit": "Against measurements of liquid metals on crystals with a gap, this method's works of separation did worse than predicting no change. They are those of ideal, clean faces, and can be many times the measured ones, above all on diamond, SiC and nitrides.", "warnings": ["MoO₂ is taken to have no magnetic order, and so has no spin here, whether or not r²SCAN would give it a moment.", "Nothing tests how far the two crystals would react in time, or whether this interface could be grown. Other faces, endings or oxygen contents can give very different values."], "caution": "Some of these results are doubtful; see the notes after them.", "substrate": {"formula": "Y2Si2O7", "space_group": "C2/m", "lattice_lengths_A": [6.876, 8.965, 4.718], "face": "(110)", "cells_in_the_ending": 1, "outer_planes_before_relaxing": "O₂, Y at 0.4 Å, Si at 0.9 Å, O at 1.6 Å", "on_the_relaxed_bare_face": "each element's outermost atom lies at a depth of 0.0 Å for O, 0.6 Å for Y and 0.9 Å for Si", "hse06_gap_eV": 6.62, "r2scan_rvv10_gap_without_spin_orbit_coupling_eV": 5.37, "spin_orbit_coupling_included": true, "bare_ionisation_energy_eV": 7.84, "bare_electron_affinity_eV": 1.22}, "film": {"formula": "MoO2", "space_group": "P4_2/mnm", "lattice_lengths_A": [4.912, 4.912, 2.706], "face": "(100)", "cells_in_the_ending": 1, "outer_planes_before_relaxing": "O, Mo at 1.1 Å, O at 2.1 Å, O at 2.5 Å", "on_the_relaxed_bare_face": "each element's outermost atom lies at a depth of 0.0 Å for O and 1.4 Å for Mo", "note": "The lattice lengths are the unstrained crystal's, and the bare levels the strained film's.", "bare_work_function_eV": 6.36}, "fit": "4 cells of MoO₂(100) on 2 of Y₂Si₂O₇(110), with [011] along [1-10], in 52.9 Å² and 148 atoms; the film is strained by +4.1% and −4.4% in the plane and −0.6% along its normal", "values": {"electron_barrier_eV": 2.89, "hole_barrier_eV": 3.73, "work_of_separation_J_per_m2": 1.06, "shortest_distance_across_A": 2.08, "interface_dipole_eV": 2.25}, "standard_errors": {}, "definitions": {"electron_barrier_eV": "The substrate's conduction edge less the Fermi level.", "hole_barrier_eV": "The Fermi level less the substrate's valence edge.", "work_of_separation_J_per_m2": "The energy to part the interface into two relaxed slabs, with the film still strained.", "shortest_distance_across_A": "The shortest distance between an atom of the substrate and one of the film.", "interface_dipole_eV": "How far joining raises the film's levels against the substrate's, from where a common vacuum level puts them."}, "search": ["the learned potential PET-MAD, with D3's dispersion, relaxed 32 placings, and has a work of separation of 1.05 J/m² for this one", "Y₂Si₂O₇ ends, before relaxing and in one cell of its face, in O₂, Y at 0.4 Å, Si at 0.9 Å, O at 1.6 Å", "MoO₂ ends, before relaxing and in one cell of its face, in O, Mo at 1.1 Å, O at 2.1 Å, O at 2.5 Å"], "other_endings": [], "bonding": "shortest distance across 2.08 Å (Mo–O, the film's atom first); contacts within 1.17 times their covalent radii and 0.7 Å of both atoms' shortest: Mo–O 7.6 per nm² at 2.08–2.44 Å, O–Y 7.6 per nm² at 2.16–2.22 Å", "structure": {"cell_A": [[-0.699, 5.606, 0.0], [-9.435, 0.0, 0.0], [0.0, 0.0, 48.0]], "symbols": "O O Y Si O O O Si Y O O O O Y Si O O O Si Y O O O O Y Si O O O Si Y O O O O Y Si O O O Si Y O O O O Y Si O O O Si Y O O O O Y Si O O O Si Y O O O O Y Si O O O Si Y O O O O Y Si O O O Si Y O O O Mo O O Mo O O Mo O O Mo O O Mo O O Mo O O Mo O O Mo O O Mo O O Mo O O Mo O O Mo O O Mo O O Mo O O Mo O O Mo O O Mo O O Mo O O Mo O O Mo O", "substrate_atoms": 88, "positions_from_the_learned_potential_A": [[-1.88, 0.4, 7.57], [-5.11, 2.73, 7.31], [-3.58, 4.12, 7.92], [-1.22, 1.7, 8.25], [-2.35, 2.68, 8.98], [-0.27, 1.18, 9.51], [-4.28, 4.53, 9.92], [-4.45, 0.11, 10.63], [-2.83, 3.09, 11.12], [-1.68, 5.03, 11.42], [-3.54, 1.02, 11.63], [-1.38, 2.36, 12.77], [-3.97, 4.02, 12.8], [-2.1, 0.29, 13.2], [-0.45, 3.36, 13.67], [-1.38, 4.51, 14.38], [-4.46, 2.48, 14.85], [-2.82, 0.45, 15.31], [-3.74, 1.6, 16.02], [-2.1, 4.67, 16.49], [-0.22, 0.94, 16.89], [-2.82, 2.6, 16.92], [-0.68, 3.93, 18.15], [-3.27, 5.58, 18.18], [-1.4, 1.85, 18.58], [-4.47, 4.93, 19.06], [-4.7, 0.46, 19.76], [-3.76, 4.04, 20.23], [-2.12, 2.02, 20.7], [-3.04, 3.16, 21.4], [-0.7, 0.63, 21.88], [-4.24, 2.51, 22.28], [-2.12, 4.16, 22.31], [-4.68, 5.49, 23.56], [-1.86, 1.51, 23.61], [-0.76, 3.43, 23.99], [-3.05, 0.85, 24.49], [-3.96, 2.04, 25.14], [-3.05, 5.55, 25.66], [-1.36, 3.67, 26.18], [-2.36, 4.74, 26.93], [-4.73, 2.25, 27.22], [-3.54, 4.06, 27.82], [-0.87, 0.16, 27.92], [-6.6, 0.4, 7.57], [-0.39, 2.73, 7.31], [-8.3, 4.12, 7.92], [-5.94, 1.7, 8.25], [-7.07, 2.68, 8.98], [-4.98, 1.18, 9.51], [-8.99, 4.53, 9.92], [-9.17, 0.11, 10.63], [-7.54, 3.09, 11.12], [-6.39, 5.03, 11.42], [-8.26, 1.02, 11.63], [-6.1, 2.36, 12.77], [-8.69, 4.02, 12.8], [-6.82, 0.29, 13.2], [-5.17, 3.36, 13.67], [-6.1, 4.51, 14.38], [-9.17, 2.48, 14.85], [-7.54, 0.45, 15.31], [-8.46, 1.6, 16.02], [-6.82, 4.67, 16.49], [-4.94, 0.94, 16.89], [-7.54, 2.6, 16.92], [-5.4, 3.93, 18.15], [-7.99, 5.58, 18.18], [-6.12, 1.85, 18.58], [-9.19, 4.93, 19.06], [-9.41, 0.46, 19.76], [-8.48, 4.04, 20.23], [-6.84, 2.02, 20.7], [-7.76, 3.16, 21.4], [-5.42, 0.63, 21.88], [-8.96, 2.51, 22.28], [-6.84, 4.16, 22.31], [-9.39, 5.47, 23.54], [-6.54, 1.48, 23.62], [-5.41, 3.42, 23.95], [-7.8, 0.89, 24.43], [-8.72, 2.09, 25.03], [-7.25, 0.1, 25.77], [-6.2, 3.67, 26.02], [-7.07, 4.8, 26.82], [-9.31, 2.11, 27.14], [-8.13, 4.1, 27.85], [-5.43, 0.16, 27.7], [-8.39, 3.04, 40.69], [-7.22, 3.63, 39.31], [-0.41, 0.53, 38.43], [-8.05, 4.81, 38.15], [-9.72, 5.0, 36.93], [-8.55, 1.02, 35.9], [-8.91, 3.81, 35.66], [-7.2, 3.6, 34.54], [-0.49, 0.6, 33.45], [-8.05, 4.83, 33.17], [-9.88, 4.96, 32.25], [-8.46, 0.86, 31.2], [-8.91, 3.91, 30.87], [-7.37, 3.52, 29.68], [-1.18, 2.52, 28.82], [-1.14, 1.64, 40.69], [-9.41, 2.22, 39.31], [-3.29, 4.73, 38.43], [-0.79, 3.41, 38.15], [-2.47, 3.6, 36.93], [-1.99, 5.23, 35.9], [-1.65, 2.41, 35.66], [-9.39, 2.2, 34.54], [-3.32, 4.83, 33.42], [-0.81, 3.41, 33.33], [-2.46, 3.67, 32.14], [-1.95, 5.14, 30.88], [-1.57, 2.17, 31.17], [-9.26, 2.2, 30.14], [-3.32, 0.97, 28.34], [-3.32, 0.24, 40.69], [-2.16, 0.82, 39.31], [-5.47, 3.33, 38.43], [-2.98, 2.01, 38.15], [-4.66, 2.19, 36.93], [-4.18, 3.82, 35.9], [-3.84, 1.01, 35.66], [-2.14, 0.8, 34.54], [-5.52, 3.4, 33.42], [-3.06, 2.07, 33.25], [-4.74, 2.19, 32.09], [-4.08, 3.76, 30.93], [-3.76, 0.92, 30.73], [-2.05, 0.88, 29.74], [-5.64, 3.39, 28.8], [-6.2, 4.44, 40.69], [-5.04, 5.03, 39.31], [-7.66, 1.93, 38.43], [-5.16, 0.61, 38.15], [-6.84, 0.79, 36.93], [-6.36, 2.42, 35.9], [-6.72, 5.22, 35.66], [-5.02, 5.01, 34.54], [-7.64, 1.96, 33.46], [-5.1, 0.55, 33.2], [-6.67, 0.81, 32.1], [-6.43, 2.44, 31.02], [-6.58, 5.21, 30.48], [-4.84, 5.08, 29.35], [-7.9, 1.75, 28.79]], "relaxed_positions_A": [[-1.88, 0.4, 7.57], [-5.11, 2.73, 7.31], [-3.58, 4.12, 7.92], [-1.22, 1.7, 8.25], [-2.35, 2.68, 8.98], [-0.27, 1.18, 9.51], [-4.28, 4.53, 9.92], [-4.45, 0.11, 10.63], [-2.83, 3.09, 11.12], [-1.68, 5.03, 11.42], [-3.54, 1.02, 11.63], [-1.38, 2.36, 12.77], [-3.97, 4.02, 12.8], [-2.1, 0.29, 13.2], [-0.45, 3.36, 13.67], [-1.38, 4.51, 14.38], [-4.46, 2.48, 14.85], [-2.82, 0.45, 15.31], [-3.74, 1.6, 16.02], [-2.1, 4.67, 16.49], [-0.22, 0.94, 16.89], [-2.82, 2.6, 16.92], [-0.68, 3.93, 18.15], [-3.27, 5.58, 18.18], [-1.4, 1.85, 18.58], [-4.47, 4.93, 19.06], [-4.7, 0.46, 19.76], [-3.76, 4.04, 20.23], [-2.12, 2.02, 20.7], [-3.04, 3.16, 21.4], [-0.7, 0.63, 21.88], [-4.24, 2.51, 22.28], [-2.12, 4.16, 22.31], [-4.69, 5.49, 23.55], [-1.86, 1.5, 23.6], [-0.76, 3.43, 23.99], [-3.05, 0.84, 24.48], [-3.97, 2.03, 25.14], [-3.05, 5.52, 25.64], [-1.34, 3.63, 26.17], [-2.33, 4.72, 26.91], [-4.73, 2.27, 27.21], [-3.51, 4.04, 27.8], [-0.83, 0.16, 27.85], [-6.6, 0.4, 7.57], [-0.39, 2.73, 7.31], [-8.3, 4.12, 7.92], [-5.94, 1.7, 8.25], [-7.07, 2.68, 8.98], [-4.98, 1.18, 9.51], [-8.99, 4.53, 9.92], [-9.17, 0.11, 10.63], [-7.54, 3.09, 11.12], [-6.39, 5.03, 11.42], [-8.26, 1.02, 11.63], [-6.1, 2.36, 12.77], [-8.69, 4.02, 12.8], [-6.82, 0.29, 13.2], [-5.17, 3.36, 13.67], [-6.1, 4.51, 14.38], [-9.17, 2.48, 14.85], [-7.54, 0.45, 15.31], [-8.46, 1.6, 16.02], [-6.82, 4.67, 16.49], [-4.94, 0.94, 16.89], [-7.54, 2.6, 16.92], [-5.4, 3.93, 18.15], [-7.99, 5.58, 18.18], [-6.12, 1.85, 18.58], [-9.19, 4.93, 19.06], [-9.41, 0.46, 19.76], [-8.48, 4.04, 20.23], [-6.84, 2.02, 20.7], [-7.76, 3.16, 21.4], [-5.42, 0.63, 21.88], [-8.96, 2.51, 22.28], [-6.84, 4.16, 22.31], [-9.39, 5.47, 23.53], [-6.54, 1.48, 23.61], [-5.4, 3.42, 23.95], [-7.8, 0.89, 24.42], [-8.71, 2.1, 25.01], [-7.27, 0.12, 25.78], [-6.23, 3.68, 26.02], [-7.1, 4.8, 26.82], [-9.28, 2.08, 27.13], [-8.15, 4.1, 27.84], [-5.45, 0.17, 27.69], [-8.4, 3.06, 40.71], [-7.23, 3.64, 39.33], [-0.42, 0.55, 38.45], [-8.06, 4.83, 38.17], [-9.74, 5.01, 36.95], [-8.56, 1.04, 35.92], [-8.92, 3.83, 35.68], [-7.22, 3.62, 34.56], [-0.51, 0.64, 33.47], [-8.06, 4.86, 33.22], [-9.89, 4.97, 32.25], [-8.41, 0.81, 31.15], [-8.93, 3.84, 30.95], [-7.4, 3.52, 29.69], [-1.17, 2.46, 28.82], [-1.15, 1.66, 40.71], [-9.42, 2.24, 39.33], [-3.3, 4.75, 38.45], [-0.8, 3.43, 38.17], [-2.48, 3.61, 36.95], [-2.0, 5.24, 35.92], [-1.66, 2.43, 35.68], [-9.4, 2.22, 34.56], [-3.35, 4.87, 33.43], [-0.83, 3.43, 33.36], [-2.48, 3.7, 32.16], [-1.95, 5.16, 30.88], [-1.58, 2.22, 31.18], [-9.26, 2.17, 30.17], [-3.36, 1.0, 28.4], [-3.33, 0.25, 40.71], [-2.17, 0.84, 39.33], [-5.48, 3.35, 38.45], [-2.99, 2.03, 38.17], [-4.67, 2.21, 36.95], [-4.19, 3.84, 35.92], [-3.85, 1.03, 35.68], [-2.15, 0.82, 34.56], [-5.54, 3.42, 33.44], [-3.06, 2.09, 33.28], [-4.75, 2.21, 32.11], [-4.09, 3.75, 30.96], [-3.76, 0.91, 30.79], [-2.09, 0.94, 29.79], [-5.66, 3.41, 28.8], [-6.21, 4.46, 40.71], [-5.05, 5.05, 39.33], [-7.67, 1.95, 38.45], [-5.17, 0.63, 38.17], [-6.85, 0.81, 36.95], [-6.37, 2.44, 35.92], [-6.73, 5.23, 35.68], [-5.03, 5.02, 34.56], [-7.67, 2.0, 33.46], [-5.1, 0.58, 33.24], [-6.67, 0.81, 32.1], [-6.44, 2.47, 31.04], [-6.61, 5.23, 30.51], [-4.91, 5.09, 29.36], [-7.86, 1.74, 28.8]], "largest_force_eV_per_A": 0.077}, "notes_on_the_results": {"warnings": ["The joined cell has rearranged, moving an atom of O in MoO₂ by 2.0 Å, and another search could end elsewhere."]}, "run_times": ["structure search with the learned potential PET-MAD and D3 (148 atoms): 248 s on 16 vCPUs (Intel Xeon).", "r²SCAN+rVV10 potentials and edges of a bulk crystal in our DFT code (11 atoms): 6 s on 16 vCPUs (AMD EPYC).", "HSE06 band edges of a bulk crystal in our DFT code (11 atoms): 8 s on 16 vCPUs (AMD EPYC).", "r²SCAN+rVV10 relaxation of a slab in our DFT code, 3 runs (60 to 148 atoms): 84 to 312 s each on 16 vCPUs (AMD EPYC).", "r²SCAN+rVV10 single point of a slab in our DFT code, 3 runs (60 to 148 atoms): 49 to 207 s each on 16 vCPUs (AMD EPYC)."]}